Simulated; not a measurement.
{"property": "nucleation of a metal on a surface: a small cluster", "metal": "Ti", "atoms": 3, "substrate": "bare GaAs(110)", "series": ["Ti clusters on bare GaAs(110), by the number of atoms", "Clusters of 3 atoms on bare GaAs(110), by the metal", "Clusters of 3 Ti atoms, by the substrate"], "slab": "The slab was cut from the bulk crystal, with 5 atomic layers and a bare, relaxed back. The lowest 2 are held. Its cell has 60 atoms.", "method": "Plane-wave PAW DFT in our DFT code, with a dipole correction, a 2×2 k-mesh shifted off Γ and 0.03 eV of Gaussian smearing, from which the energies are extrapolated to none. r²SCAN+rVV10 (cutoff 450 eV) chose the structures. PBEsol (420 eV) and rev-vdW-DF2 (420 eV) relaxed those again wherever they give a value, with no wider search. All are on r²SCAN+rVV10's lattice. In our DFT code each final energy had a search for lower electronic states with collinear spins, which doesn't try every magnetic order. There is no spin–orbit, zero-point or thermal term, and no vibrations were calculated. The free atom is in each method's lowest state, which needn't be the real atom's.", "search": "The learned potentials PET-MAD-S v1.6.0 and PET-OMat-S v1.0.0 (with D3) and a third one relaxed 530 random, grown and altered starts, and any that split or came within 4.3 Å of its periodic image was dropped. r²SCAN+rVV10 at 450 eV on a 1×1 k-mesh shifted off Γ began to relax 9 of their low structures, and went on with 2, of which 1 had the full settings. A potential also chose some of the relaxations' steps, but every structure here ends on DFT's own forces (at most 0.06 eV/Å, or 0.08 in the other relaxed methods).", "definitions": "On the learned potentials most of this metal's clusters break bonds of this surface, so flat and heaped ones aren't compared. The energies are of the lowest structure that was met by relaxing clusters onto the surface, and include any reaction, so the binding against free atoms is only a lower bound. A positive binding is a gain.", "known_errors": "This method missed our own marks against measurements. In r²SCAN+rVV10, dimers' binding on metals had a median error of 47% (0.09 eV; always guessing the measured median gives 34%), too strong in 6 of 14, with the right sign in 10 of 11 changes over 0.1 eV. Lone atoms' binding, nearly all on metals, had a median error of 26% (0.53 eV; always guessing the measured median gives 15%), too strong in 21 of 26, with the right sign in 48 of 62 changes over 0.1 eV. Whether the flat cluster of six is the lower gave the observed wetting in 50 of 59 pairs, and wrongly said 'wets' in 9 and 'does not wet' in 0, while guessing that metals alone are wetted gets 50. No nitride, silica or passivated face was among these. A search of twice the effort from another seed, on 5 random pairs of this sort, ended over 0.1 eV lower for 3 of 10 structures and as much higher for 1 (by at most 0.6 eV, or 4% of that one's binding against free atoms).", "doubts": ["Some of these results are doubtful; see the notes after them."], "energies_eV": {"binding per atom, against lone adatoms": {"r²SCAN+rVV10": 0.74}, "energy per atom over the bulk metal": {"r²SCAN+rVV10": 0.44, "PBEsol": 0.32, "rev-vdW-DF2": 0.35}, "binding per atom, against free atoms": {"r²SCAN+rVV10": 4.43, "PBEsol": 5.5, "rev-vdW-DF2": 5.03}}, "structures_in_r²SCAN+rVV10": {"surface_cell_ang": [[11.98, 0.0], [0.0, 11.3]], "lowest": {"shape": "planar", "distances_between_neighbours_ang": [2.65, 2.66], "each_atom's_nearest_in_the_slab_ang": ["As 2.45, As 2.48, As 2.56, Ga 2.72, Ga 2.75", "As 2.58, As 2.60, Ga 2.60, Ga 2.61, As 2.63, As 2.64", "As 2.46, As 2.47, As 2.55, Ga 2.74, Ga 2.74"], "heights_over_the_clean_slab's_highest_atom_but_H_ang": [-0.11, -0.63, -0.1], "slab_bonds_parted": {"As–Ga": 2}, "largest_move_of_a_slab_atom_but_H_ang": 1.85, "bader_charge_e": 3.73, "atoms'_Hirshfeld_moments_muB": [0.5, 0.8, 0.5], "moment_of_the_cell_muB": 2.0, "highest_filled_and_lowest_empty_level_on_the_mesh_from_the_vacuum_eV": [-4.89, -4.3], "binding_within_the_cluster_lifted_off_and_frozen_eV": 2.72, "binding_of_that_frozen_cluster_to_the_slab_eV": 10.59, "distance_to_its_periodic_image_ang": 7.9, "atoms_from_its_middle_ang": ["Ti 2.04 -0.55 0.17", "Ti 0.00 1.08 -0.35", "Ti -2.04 -0.52 0.18"], "nearest_slab_atoms_ang": ["As 4.01 -2.00 0.25", "As -3.97 -2.05 0.23", "As 0.00 -0.68 1.56", "As -1.89 0.58 -2.12", "As 1.89 0.58 -2.12", "As -0.01 3.58 0.28", "Ga 2.26 2.18 0.33", "Ga -2.26 2.20 0.33", "Ga 1.21 -3.12 -0.23", "Ga -1.36 -3.14 -0.28", "Ga -0.01 -1.34 -1.80", "Ga 4.01 -0.78 -1.95", "Ga -4.01 -0.78 -1.95"]}}, "lone_adatom": {"binding_against_the_free_atom_eV": {"r²SCAN+rVV10": 3.69}, "in_r²SCAN+rVV10": {"each_atom's_nearest_in_the_slab_ang": ["Ga 2.55, As 2.70, Ga 2.71, As 2.71, Ga 2.72, As 2.80"], "heights_over_the_clean_slab's_highest_atom_but_H_ang": [-0.25], "largest_move_of_a_slab_atom_but_H_ang": 0.98, "bader_charge_e": 1.25, "atoms'_Hirshfeld_moments_muB": [1.4], "moment_of_the_cell_muB": 2.0, "highest_filled_and_lowest_empty_level_on_the_mesh_from_the_vacuum_eV": [-4.62, -3.88]}}, "free_atom's_unpaired_electrons": {"r²SCAN+rVV10": 4.0, "PBEsol": 4.0, "rev-vdW-DF2": 3.5, "HSE06+D3(BJ)": 2.0, "r²SCAN+rVV10 in VASP": 4.0}, "bulk_metal_cohesive_energy_eV": {"r²SCAN+rVV10": 4.87, "PBEsol": 5.82, "rev-vdW-DF2": 5.38}, "clean_slab_in_r²SCAN+rVV10": {"band_edges_from_the_vacuum_on_a_2x2_mesh_through_Gamma_eV": [-5.17, -4.16]}, "other_runs": "Those of the lone adatom, the clean slab and the other references are in this pair's record of two atoms, and each smaller cluster's in its own.", "notes_on_the_results": {"doubts": ["An atom of the lowest cluster lies 0.6 Å below the slab's highest atom but H, and so in the surface or a hollow of it.", "On the learned potentials, bonds of the slab parted under 72% of the clusters of four that were let down on it. Such structures are many, so a lower one may well have been missed, for the lone adatom too."]}, "run_times": ["relaxations with a learned potential, and not DFT, 2 runs (63 atoms): 4 to 9 s each on one shared H100.", "search for a cluster's structures on the learned potential PET-MAD-S v1.6.0 (63 atoms): 983 s on 8 vCPUs (AMD EPYC).", "search for a cluster's structures on the learned potential PET-OMat-S v1.0.0 (63 atoms): 528 s on 8 vCPUs (AMD EPYC).", "r²SCAN+rVV10 points of a first look at a cluster, in our DFT code, 5 runs (63 atoms): 126 to 487 s each on 8 vCPUs (AMD EPYC, Intel Xeon).", "r²SCAN+rVV10 points of a first look at a cluster (first steps chosen on PET-MAD-S v1.6.0, corrected to them), in our DFT code (63 atoms): 322 s on 8 vCPUs (Intel Xeon).", "r²SCAN+rVV10 points of a first look at a cluster (first steps chosen on PET-OMat-S v1.0.0, corrected to them), in our DFT code, 3 runs (63 atoms): 249 to 470 s each on 8 vCPUs (AMD EPYC, AMD EPYC 9755, Intel Xeon).", "r²SCAN+rVV10 points that relax a cluster, in our DFT code (63 atoms): 379 s on 8 vCPUs (Intel Xeon).", "r²SCAN+rVV10 points that relax a cluster (first steps chosen on PET-MAD-S v1.6.0, corrected to them), in our DFT code (63 atoms): 343 s on 8 vCPUs (AMD EPYC 9755).", "r²SCAN+rVV10 points that relax a cluster, with the search for lower states, in our DFT code (63 atoms): 1,193 s on 16 vCPUs (AMD EPYC 9755).", "PBEsol points that relax a cluster, with the search for lower states, in our DFT code (63 atoms): 939 s on 16 vCPUs (Intel Xeon 6975P-C).", "rev-vdW-DF2 points that relax a cluster, with the search for lower states, in our DFT code (63 atoms): 2,777 s on 16 vCPUs (Intel Xeon).", "r²SCAN+rVV10 single points of a cluster lifted off its slab, with the search for lower states, in our DFT code (3 atoms): 1,306 s on 8 vCPUs (AMD EPYC 9755)."]}